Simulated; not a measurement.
{"property": "local vibrational modes of a defect", "host": "wurtzite AlN", "formula": "AlN", "defect": "Be on a site of Al paired with Si on a site of Al", "symbol": "Be_Al–Si_Al", "charge": "+1", "space_group_of_the_host": "P6_3mc", "series": ["Local modes of Be on a site of Al paired with another defect, in wurtzite AlN", "Local modes of Be_Al–Si_Al in wurtzite AlN, by charge", "Local modes of Be_Al–Si_Al(+1) across hosts"], "method": "Every value is calculated by DFT, and not measured, in the plane-wave PAW program VASP 6.6.1, and is in the meta-GGA r²SCAN unless it's under another method's name. The cell has 72 sites, on the lattice of r²SCAN in our DFT code, with one mean-value k-point, a cutoff of 500 eV and the PAW files Al, Be, N_GW_new and Si. Its charge has a uniform background, and its forces no correction for that. Each run began with a rough one in PBEsol, from neutral atoms, whose mismatch in charge can set off a BRMIX warning there. The form and spin that it starts from were the lowest at this charge in HSE06, in a search of many sites, shapes and spins in our DFT code, on an earlier build, in which this charge is stable for some Fermi levels. That leaves out states whose carrier spreads into the host's bands. Such a search misses a lower form in about 4% of cases. r²SCAN relaxed that start, and moved each light atom (Be#1 and Si#2) by ±0.02 Å along three axes. The other force constants began as the perfect supercell's in r²SCAN, with guessed springs for new bonds. Those that a local mode needs were then calculated, by further moves along it, until at least 95% of it lay along calculated moves. That analysis is by our own code. To compare methods, the screened hybrid HSE06 and the GGAs PBEsol and RPBE were each set to relax the defect in that cell, and to move one light atom there along its stiffest axis. All keep that one lattice. Each method's own would change its values. There is no dispersion term, spin–orbit coupling, temperature or zero-point expansion of the lattice.", "lab_check": "For modes of heavier atoms, r²SCAN passed a check against 45 measured lines in semiconductors, with none in an oxide. It found no mode for one. Its harmonic values of the rest were 2.0% off on average and 9% at worst, and its changes between defects in one host were 8% off, with the right sign in 269 of the 270 that were over 3%. HSE06 was about 2% off, and PBEsol and RPBE 3 to 4% too low. Over both H and heavier atoms, 45 isotope shifts were 4.6% off. Most of the measured lines were read in abstracts, reviews and tables, and no mode in a gap of the host's bands was among them.", "known_error": "In 95 defects in oxides, nitrides and other crystals with wide gaps, a cell of about twice this size changed local modes by 0.5% on average and 2.6% at most, but for one that relaxed otherwise. A 2×2×2 k-mesh changed those of about 120 defects by 0.2% on average and 3% at most. Harder PAW files at 950 eV changed 115 defects' modes by 0.5% on average and 7% at most. Moving every atom changed three defects' by at most 0.2%. A mode near a band's edge can count as local in one cell and not in another, and one can be missed if it's weakly localised, above all in a gap, or if it lies mostly on a displaced neighbour. Under 1,000 cm⁻¹ HSE06's values, which come from its forces, are now and then rough. ", "definitions": "A local mode here lies outside the perfect crystal's phonon bands (over 1% above their top, or in a gap and 2.5% clear of them), and has at least 30% of its kinetic energy on the light atoms and their neighbours. The defect's other atoms may have modes of their own, which are given apart, and only where they were calculated and lie over 2% above the bands. The point group is that of the atoms within about 3 Å of the defect, to 0.05 Å. Modes that it makes degenerate are given as one, at their mean, since the cell's shape and its k-points can split them, and can lower the point group too. Wavenumbers are harmonic unless they're called anharmonic, and are for each element's commonest isotope. Whether a mode shows in infrared absorption or Raman scattering isn't calculated. A light atom's force constants and own wavenumbers are with every other atom held, along its three principal axes, and aren't lines of a spectrum. Its quartiles are those of the wavenumbers among which its kinetic energy along that axis is shared once all atoms move. Inside the host's bands these are rough, since they rest mostly on the perfect crystal's force constants, and are no sharp lines. A small v is a vacancy.", "notes": ["In the search this charge was not stable in r²SCAN, so it may not occur in equilibrium."], "structure_in_r²SCAN": {"shape": "One Be lies 0.42 Å from a 4-fold site of Al, with 3 N at 1.70 to 1.79 Å. One Si lies on a 4-fold site of Al, with 4 N at 1.77 to 1.78 Å. Those two atoms are 2.75 Å apart.", "point_group": "Cs", "atoms_Å": {"Be#1": "0.000 0.000 0.000", "Si#2": "-1.573 -0.909 -2.065", "N#3": "-0.023 1.695 -0.161", "N#4": "1.454 -0.871 -0.163", "N#5": "-1.527 -0.883 -0.293", "N#6": "-0.117 -0.067 -2.648", "N#7": "-1.574 -2.595 -2.637", "N#8": "-3.034 -0.065 -2.635", "N#9": "-0.018 -0.009 2.543"}, "largest_force_left_eV/Å": 0.005}, "electrons_in_r²SCAN": {"net_spin_μB": 1, "moments_in_the_atoms'_spheres_μB": {"N#9": 0.53}, "least_gap_within_one_spin_at_the_k_point_eV": 1.28, "energies_of_other_net_spins_above_it_unrelaxed_eV": {"3 μB": 5.89}}, "top_of_the_host's_phonon_bands_in_r²SCAN": "898 cm⁻¹, from the force constants of a perfect cell of 160 sites. Those lack the long-range field of the longest longitudinal optical waves, which may lie higher, or in a gap. Without that field a gap among the optical bands can also close, and a mode in it then isn't listed.", "local_modes": "In r²SCAN none was found about Be#1 and Si#2, whose motion is shared among the host's own modes, or only weakly localised.", "light_atoms_in_r²SCAN": [{"atom": "Be#1", "neighbours_Å": {"N#3": 1.702, "N#4": 1.703, "N#5": 1.788}, "principal_axes": [{"axis": "-0.50 0.87 0.00", "force_constant_eV/Å²": 14.8, "own_wavenumber_cm⁻¹": 669, "quartiles_cm⁻¹": [550, 720, 770]}, {"axis": "0.87 0.50 -0.03", "force_constant_eV/Å²": 11.6, "own_wavenumber_cm⁻¹": 593, "quartiles_cm⁻¹": [470, 590, 650]}, {"axis": "0.03 0.02 1.00", "force_constant_eV/Å²": 6.89, "own_wavenumber_cm⁻¹": 456, "quartiles_cm⁻¹": [360, 420, 470]}]}, {"atom": "Si#2", "neighbours_Å": {"N#5": 1.772, "N#6": 1.78, "N#7": 1.781, "N#8": 1.781}, "principal_axes": [{"axis": "0.78 0.56 0.27", "force_constant_eV/Å²": 31.3, "own_wavenumber_cm⁻¹": 552, "quartiles_cm⁻¹": [330, 480, 720]}, {"axis": "0.58 -0.82 0.02", "force_constant_eV/Å²": 31.0, "own_wavenumber_cm⁻¹": 549, "quartiles_cm⁻¹": [340, 480, 720]}, {"axis": "0.23 0.14 -0.96", "force_constant_eV/Å²": 30.3, "own_wavenumber_cm⁻¹": 543, "quartiles_cm⁻¹": [290, 450, 710]}]}], "own_wavenumber_of_Be#1_along_its_stiffest_axis": {"by_method_cm⁻¹": {"r²SCAN": 669, "HSE06": 690, "PBEsol": 643, "RPBE": 660}, "methods'_range_as_%_of_their_mean": 7.1}, "bonds_by_method_Å": {"mean from Be#1 to N#3 and N#4": {"r²SCAN": 1.703, "HSE06": 1.699, "PBEsol": 1.712, "RPBE": 1.706}, "mean from Si#2 to N#5, N#6, N#7 and N#8": {"r²SCAN": 1.779, "HSE06": 1.776, "PBEsol": 1.781, "RPBE": 1.782}}, "host_crystal": {"primitive_cell_Å": ["3.1071 0.0000 0.0000", "-1.5536 2.6908 0.0000", "0.0000 0.0000 4.9789"], "supercell_matrices": {"72 sites": [[-3, -1, -1], [3, 1, -1], [0, -3, 1]]}}, "run_times": ["r²SCAN relaxation, force constants and local modes, in VASP, in the small cell (72 atoms): 2,842 s on 16 vCPUs (AMD EPYC).", "HSE06 relaxation and displacements, in VASP, in the small cell (72 atoms): 489 s on 32 vCPUs (Intel Xeon).", "PBEsol relaxation and displacements, in VASP, in the small cell (72 atoms): 187 s on 16 vCPUs (AMD EPYC).", "RPBE relaxation and displacements, in VASP, in the small cell (72 atoms): 371 s on 16 vCPUs (AMD EPYC).", "r²SCAN single point at another spin, in VASP, in the small cell (72 atoms): 114 s on 16 vCPUs (AMD EPYC)."]}